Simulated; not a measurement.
{"material": "C2/m TaSb₂(20-1) on I-42d AgGaTe₂(110)", "family": "metals on semiconductors and insulators", "design": {"substrate": "AgGaTe2", "film": "TaSb2", "fit": 1}, "method": "One abrupt interface between two stoichiometric slabs in vacuum, at 0 K, with the film strained to the substrate. Indices are on the axes of each space group's standard setting. Each crystal was relaxed beforehand in r²SCAN+rVV10 in VASP. The learned potential PET-MAD ranked its faces and endings, and with D3 chose the arrangement, and but for magnetic metals and some other magnets set the film's thinning and inner displacements and each slab's far face, which DFT holds as they are. r²SCAN+rVV10 in our DFT code (PAW, 480 eV, dipole correction) relaxed up to 6 Å on each side of the interface, and the same atoms of each slab alone, for up to three pairs of endings. The values are those of the pair with the highest work of separation less the cost of its two cuts, which is the potential's less what the bare slabs gain in DFT. Band edges are those of the unstrained bulk crystals in HSE06, plus any spin–orbit shift from r²SCAN in VASP, lined up by the atoms' potentials in each slab's middle, and followed to the interface along any field there.", "check_against_measurements": {"summary": "The barriers were compared with published measurements on 249 pairs, whatever face was measured and with a pair's two barriers related by its measured gap, and were 0.45 eV off for electrons and 0.53 for holes (root mean square), with the largest misses on wide gaps. Their differences between two substrates under one metal beat predicting none, though for electrons only narrowly without the gaps of over 5 eV, but those between two metals on one substrate didn't: they were 0.44 eV off against 0.38, though 70% of those measured at 0.2 eV or more had the right sign. The works were compared with those of 62 pairs, mostly from liquid drops on ceramics or glass and then raised by 28% (the median by which the solid metals' calculated surface energies exceed their liquids' measured surface tensions), and were 0.76 J/m² too high on average, most of all on nitrides, SiC and diamond, and their differences were worse than predicting none (1.04 against 0.54 J/m²). The dipole is unchecked. Where two metals' barriers were calculated to differ by 0.65 eV or more, the measured difference was typically a third of that, so a ranking of metals is the calculation's, and may not hold in real contacts. The 25 electron barriers that were calculated at 0.6 eV or less, with 1.5 eV or more for holes, were 0.5 eV too low on average. About a fifth of the library was added after this comparison: most of its magnets, ordered alloys and semimetals, every crystal of over 24 atoms, and those with Pr, Nd or a noble gas. Eleven electron barriers with those metals, seven of them Cr's, were then 0.77 eV off, or 0.43 without Cr on BN, which was 2.2 eV too low. Three more were stopped unfinished.", "properties": {"electron barrier": {"bar": "missed, with an error in a change of substrate of 0.63 eV, against a bar of 0.40 and 1.31 for predicting no change", "least_change_taken_as_resolved": "0.65 eV"}, "hole barrier": {"bar": "missed, with an error in a change of substrate of 0.80 eV, against a bar of 0.40 and 1.71 for predicting no change", "least_change_taken_as_resolved": "0.8 eV"}}, "failed": {"a barrier's change between two metals on one substrate": "an error of 0.44 eV, against a bar of 0.40 and 0.38 for predicting no change", "work of separation": "an error in a change of 1.04 J/m², against a bar of 0.45 and 0.54 for predicting no change"}}, "known_limit": "Against measurements of liquid metals on crystals with a gap, this method's works of separation did worse than predicting no change. They are those of ideal, clean faces, and can be many times the measured ones, above all on diamond, SiC and nitrides. Our DFT code often warns that a k-mesh, which is shifted off Γ, lacks the crystal's symmetry. For 107 bulk crystals with that warning, the HSE06 gaps were within 0.1 eV of VASP's. Its effect on the slabs is untested.", "warnings": ["Nothing tests how far the two crystals would react in time, or whether this interface could be grown. Other faces, endings or oxygen contents can give very different values."], "caution": "Some of these results are doubtful; see the notes after them.", "substrate": {"formula": "AgGaTe2", "space_group": "I-42d", "lattice_lengths_A": [6.32, 6.32, 12.068], "face": "(110)", "cells_in_the_ending": 1, "outer_planes_before_relaxing": "AgGaTe₂, AgGaTe₂ at 2.3 Å", "on_the_relaxed_bare_face": "each element's outermost atom lies at a depth of 0.0 Å for Te, 1.2 Å for Ga and 1.2 Å for Ag", "hse06_gap_eV": 1.06, "r2scan_rvv10_gap_without_spin_orbit_coupling_eV": 0.77, "spin_orbit_coupling_included": true, "bare_ionisation_energy_eV": 5.2, "bare_electron_affinity_eV": 4.14}, "film": {"formula": "TaSb2", "space_group": "C2/m", "lattice_lengths_A": [10.245, 3.672, 8.328], "face": "(20-1)", "cells_in_the_ending": 1, "outer_planes_before_relaxing": "Sb, Sb at 0.3 Å, Ta at 1.0 Å, Ta at 2.1 Å", "on_the_relaxed_bare_face": "each element's outermost atom lies at a depth of 0.0 Å for Sb and 1.0 Å for Ta", "note": "The lattice lengths are the unstrained crystal's, and the bare levels the strained film's.", "bare_work_function_eV": 4.87}, "fit": "2 cells of TaSb₂(20-1) on 1 of AgGaTe₂(110), with [112] along [1-11], in 53.9 Å² and 76 atoms; the film is strained by +3.4% and −1.8% in the plane and −0.1% along its normal", "values": {"electron_barrier_eV": 0.61, "hole_barrier_eV": 0.45, "work_of_separation_J_per_m2": 0.72, "shortest_distance_across_A": 2.75, "interface_dipole_eV": 0.13}, "standard_errors": {}, "definitions": {"electron_barrier_eV": "The substrate's conduction edge less the Fermi level.", "hole_barrier_eV": "The Fermi level less the substrate's valence edge.", "work_of_separation_J_per_m2": "The energy to part the interface into two relaxed slabs, with the film still strained.", "shortest_distance_across_A": "The shortest distance between an atom of the substrate and one of the film.", "interface_dipole_eV": "How far joining raises the film's levels against the substrate's, from where a common vacuum level puts them."}, "search": ["the learned potential PET-MAD, with D3's dispersion, relaxed 32 placings, and has a work of separation of 0.80 J/m² for this one", "AgGaTe₂ ends, before relaxing and in one cell of its face, in AgGaTe₂, AgGaTe₂ at 2.3 Å", "TaSb₂ ends, before relaxing and in one cell of its face, in Sb, Sb at 0.3 Å, Ta at 1.0 Å, Ta at 2.1 Å"], "other_endings": [], "bonding": "shortest distance across 2.75 Å (Ta–Ga, the film's atom first); contacts within 1.17 times their covalent radii and 0.7 Å of both atoms' shortest: Ta–Ga 1.9 per nm² at 2.75 Å, Sb–Ag 3.7 per nm² at 2.82–3.15 Å, Sb–Ga 1.9 per nm² at 2.93 Å, Sb–Te 1.9 per nm² at 2.94 Å, Ta–Te 1.9 per nm² at 2.94 Å", "structure": {"cell_A": [[7.508, 0.0, 0.0], [-2.189, 7.182, 0.0], [0.0, 0.0, 50.4]], "symbols": "Te Ag Ga Te Te Ag Ga Te Te Ag Ga Te Te Ag Ga Te Te Ag Ga Te Te Ag Ga Te Te Ag Ga Te Te Ag Ga Te Te Ag Ga Te Te Ag Ga Te Sb Sb Ta Ta Sb Sb Sb Sb Ta Ta Sb Sb Sb Sb Ta Ta Sb Sb Sb Sb Ta Ta Sb Sb Sb Sb Ta Ta Sb Sb Sb Sb Ta Ta Sb Sb", "substrate_atoms": 40, "positions_from_the_learned_potential_A": [[-1.16, 6.2, 7.28], [3.17, 0.16, 8.5], [6.06, 3.99, 8.43], [3.78, 2.85, 7.89], [0.12, 2.63, 10.0], [-1.96, 6.93, 9.83], [2.58, 3.6, 10.09], [2.8, 6.22, 10.2], [3.82, 2.63, 12.22], [-1.09, 3.59, 12.3], [3.75, 0.0, 12.3], [-0.93, 6.35, 12.38], [2.82, 6.35, 14.46], [2.66, 3.59, 14.54], [7.51, 0.0, 14.54], [0.07, 2.63, 14.62], [-1.02, 6.22, 16.69], [3.75, -0.0, 16.77], [-1.09, 3.59, 16.77], [3.92, 2.76, 16.85], [0.16, 2.76, 18.93], [-0.0, 0.0, 19.01], [2.66, 3.59, 19.01], [2.73, 6.22, 19.09], [3.82, 2.63, 21.16], [-1.09, 3.59, 21.24], [3.75, 0.0, 21.24], [-0.93, 6.35, 21.32], [2.84, 6.33, 23.39], [2.78, 3.57, 23.57], [-0.0, 0.03, 23.47], [0.16, 2.66, 23.5], [-1.13, 6.28, 25.7], [1.5, 7.09, 25.68], [-1.08, 3.65, 25.59], [4.06, 2.63, 25.84], [0.46, 2.77, 27.53], [7.22, 0.1, 27.92], [3.15, 3.23, 28.25], [2.51, 5.9, 27.99], [5.84, 1.18, 43.12], [2.22, 2.21, 42.88], [-0.34, 3.47, 42.03], [4.46, 2.77, 40.96], [1.93, 4.01, 40.42], [6.96, 1.5, 40.0], [4.65, 2.79, 38.05], [1.1, 3.87, 37.73], [-0.34, 1.54, 37.1], [3.3, 4.39, 35.95], [1.86, 2.05, 35.32], [5.82, 3.14, 35.0], [3.49, 4.43, 33.01], [1.07, 1.88, 32.64], [6.03, 3.15, 32.13], [3.27, 2.46, 30.91], [0.66, 3.71, 30.31], [5.71, 1.17, 30.06], [4.74, 4.77, 43.12], [1.13, 5.8, 42.88], [-1.44, 7.06, 42.03], [3.36, 6.36, 40.96], [3.02, 0.42, 40.42], [5.87, 5.09, 40.0], [3.55, 6.39, 38.05], [2.19, 0.28, 37.73], [-1.44, 5.13, 37.1], [4.4, 0.8, 35.95], [0.77, 5.64, 35.32], [4.72, 6.73, 35.0], [4.58, 0.84, 33.02], [-0.08, 5.56, 32.66], [4.89, 6.77, 32.08], [2.15, 6.02, 30.91], [1.83, 0.13, 30.09], [4.83, 4.77, 30.02]], "relaxed_positions_A": [[-1.16, 6.2, 7.28], [3.17, 0.16, 8.5], [6.06, 3.99, 8.43], [3.78, 2.85, 7.89], [0.12, 2.63, 10.0], [-1.96, 6.93, 9.83], [2.58, 3.6, 10.09], [2.8, 6.22, 10.2], [3.82, 2.63, 12.22], [-1.09, 3.59, 12.3], [3.75, 0.0, 12.3], [-0.93, 6.35, 12.38], [2.82, 6.35, 14.46], [2.66, 3.59, 14.54], [7.51, 0.0, 14.54], [0.07, 2.63, 14.62], [-1.02, 6.22, 16.69], [3.75, 0.0, 16.77], [-1.09, 3.59, 16.77], [3.92, 2.76, 16.85], [0.16, 2.76, 18.93], [0.0, 0.0, 19.01], [2.66, 3.59, 19.01], [2.73, 6.22, 19.09], [3.82, 2.63, 21.16], [-1.09, 3.59, 21.24], [3.75, 0.0, 21.24], [-0.93, 6.35, 21.32], [2.83, 6.34, 23.38], [2.76, 3.58, 23.54], [-0.01, 0.06, 23.44], [0.13, 2.69, 23.51], [-1.11, 6.32, 25.64], [1.56, 7.09, 25.73], [-1.13, 3.68, 25.59], [4.03, 2.66, 25.81], [0.45, 2.86, 27.51], [7.14, 0.18, 27.83], [3.17, 3.16, 28.27], [2.54, 5.87, 28.04], [5.87, 1.16, 43.19], [2.25, 2.19, 42.95], [-0.31, 3.45, 42.09], [4.49, 2.75, 41.03], [1.96, 3.99, 40.49], [6.99, 1.48, 40.07], [4.68, 2.77, 38.12], [1.13, 3.85, 37.8], [-0.31, 1.52, 37.17], [3.33, 4.37, 36.02], [1.89, 2.03, 35.39], [5.85, 3.12, 35.07], [3.53, 4.4, 33.05], [1.11, 1.83, 32.66], [6.06, 3.12, 32.16], [3.29, 2.42, 30.91], [0.69, 3.68, 30.32], [5.75, 1.13, 30.1], [4.77, 4.75, 43.19], [1.16, 5.78, 42.95], [-1.41, 7.04, 42.09], [3.39, 6.34, 41.03], [3.05, 0.4, 40.49], [5.9, 5.07, 40.07], [3.58, 6.37, 38.12], [2.22, 0.26, 37.8], [-1.41, 5.11, 37.17], [4.43, 0.78, 36.02], [0.8, 5.62, 35.39], [4.75, 6.71, 35.07], [4.6, 0.8, 33.05], [-0.04, 5.51, 32.68], [4.93, 6.74, 32.15], [2.18, 5.99, 30.95], [1.81, 0.07, 30.1], [4.83, 4.73, 30.11]], "largest_force_eV_per_A": 0.05}, "notes_on_the_results": {"warnings": ["TaSb₂ has few states at its Fermi level, which its faces, strain or doping can therefore move, and it's calculated without spin–orbit coupling."]}, "run_times": ["structure search with the learned potential PET-MAD and D3 (76 atoms): 130 s on 16 vCPUs (AMD EPYC).", "r²SCAN+rVV10 potentials and edges of a bulk crystal in our DFT code (8 atoms): 8 s on 16 vCPUs (AMD EPYC).", "HSE06 band edges of a bulk crystal in our DFT code (8 atoms): 13 s on 16 vCPUs (AMD EPYC).", "r²SCAN+rVV10 relaxation of a slab in our DFT code, 3 runs (36 to 76 atoms): 32 to 148 s each on 16 vCPUs (AMD EPYC).", "r²SCAN+rVV10 single point of a slab in our DFT code (76 atoms): 596 s on 60 vCPUs (Intel Xeon).", "r²SCAN+rVV10 single point of a slab in our DFT code, 2 runs (36 to 40 atoms): 149 to 202 s each on 16 vCPUs (AMD EPYC)."]}